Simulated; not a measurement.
{"series": "NH₂ replaced by X (4.0 per nm², or 2 for each (1×1) cell of the unreconstructed face), on β-Si₃N₄(0001) with 6.0 NH₂ and 6.0 NH per nm²", "what_changes": "the halogen X", "about": "These values are gathered from the members' own records, and the series may have further members that aren't given here. A pair of members is compared in the methods that have both. The methods disagree on it if two put it in opposite orders, each by more than any stated margin, and it's otherwise too close to tell if one is within that margin. Signs are counted likewise. A percentage is null where the mean size is within the margin. Agreement between methods doesn't show that they're right.", "quantities": [{"quantity": "the mean energy of NH₂(surface) + HX(g) → X(surface) + NH₃(g), in eV", "methods_and_checks": ["r²SCAN+rVV10, on the lowest structures that a search on learned potentials and DFT's relaxations found. A mean or a change counts from the starting surface. RPBE, rev-vdW-DF2 and HSE06 are single points on the r²SCAN+rVV10 structures and lattice, and of those only rev-vdW-DF2 has dispersion. The cell keeps the untreated lattice, so a modified layer can be strained. Energies have no zero-point, thermal or spin–orbit terms, and none is a barrier. These values haven't been checked against measurements."], "members": [{"member": "F", "note": "The added atoms lie on the surface, and break none of its back bonds.", "r²SCAN+rVV10": -1.05, "RPBE": -1.14, "rev-vdW-DF2": -0.96, "HSE06": -1.07}, {"member": "Cl", "note": "The added atoms lie on the surface, and break none of its back bonds.", "r²SCAN+rVV10": -0.42, "RPBE": -0.44, "rev-vdW-DF2": -0.4, "HSE06": -0.4}, {"member": "Br", "note": "The added atoms lie on the surface, and break none of its back bonds.", "r²SCAN+rVV10": -0.36, "RPBE": -0.33, "rev-vdW-DF2": -0.34, "HSE06": -0.31}], "agreement": {"margin": 0.03, "all methods": {"on_each_member's_sign": {"agree": 3, "disagree": 0}, "on_each_pair's_order": {"agree": 3, "disagree": 0}}, "RPBE against r²SCAN+rVV10": {"on_each_member's_sign": {"agree": 3, "disagree": 0}, "on_each_pair's_order": {"agree": 3, "disagree": 0}, "mean_difference": -0.0267, "mean_absolute_difference_as_percent_of_the_mean_size": 7.7, "mean_absolute_difference_in_changes_between_members_as_percent_of_their_mean_size": 17.4}, "rev-vdW-DF2 against r²SCAN+rVV10": {"on_each_member's_sign": {"agree": 3, "disagree": 0}, "on_each_pair's_order": {"agree": 3, "disagree": 0}, "mean_difference": 0.0433, "mean_absolute_difference_as_percent_of_the_mean_size": 7.1, "mean_absolute_difference_in_changes_between_members_as_percent_of_their_mean_size": 10.1}, "HSE06 against r²SCAN+rVV10": {"on_each_member's_sign": {"agree": 3, "disagree": 0}, "on_each_pair's_order": {"agree": 3, "disagree": 0}, "mean_difference": 0.0167, "mean_absolute_difference_as_percent_of_the_mean_size": 4.9, "mean_absolute_difference_in_changes_between_members_as_percent_of_their_mean_size": 10.1}}}, {"quantity": "the rise of the vacuum level over the slab's inside, in eV", "methods_and_checks": ["r²SCAN+rVV10, on the lowest structures that a search on learned potentials and DFT's relaxations found. A mean or a change counts from the starting surface. RPBE, rev-vdW-DF2 and HSE06 are single points on the r²SCAN+rVV10 structures and lattice, and of those only rev-vdW-DF2 has dispersion. The cell keeps the untreated lattice, so a modified layer can be strained. Energies have no zero-point, thermal or spin–orbit terms, and none is a barrier. These values haven't been checked against measurements."], "members": [{"member": "F", "r²SCAN+rVV10": 1.23, "RPBE": 1.19, "rev-vdW-DF2": 1.19, "HSE06": 1.27}, {"member": "Cl", "r²SCAN+rVV10": 1.58, "RPBE": 1.54, "rev-vdW-DF2": 1.52, "HSE06": 1.6}, {"member": "Br", "r²SCAN+rVV10": 1.67, "RPBE": 1.61, "rev-vdW-DF2": 1.58, "HSE06": 1.68}], "agreement": {"margin": 0.03, "all methods": {"on_each_member's_sign": {"agree": 3, "disagree": 0}, "on_each_pair's_order": {"agree": 3, "disagree": 0}}, "RPBE against r²SCAN+rVV10": {"on_each_member's_sign": {"agree": 3, "disagree": 0}, "on_each_pair's_order": {"agree": 3, "disagree": 0}, "mean_difference": -0.0467, "mean_absolute_difference_as_percent_of_the_mean_size": 3.1, "mean_absolute_difference_in_changes_between_members_as_percent_of_their_mean_size": 4.5}, "rev-vdW-DF2 against r²SCAN+rVV10": {"on_each_member's_sign": {"agree": 3, "disagree": 0}, "on_each_pair's_order": {"agree": 3, "disagree": 0}, "mean_difference": -0.0633, "mean_absolute_difference_as_percent_of_the_mean_size": 4.2, "mean_absolute_difference_in_changes_between_members_as_percent_of_their_mean_size": 11.4}, "HSE06 against r²SCAN+rVV10": {"on_each_member's_sign": {"agree": 3, "disagree": 0}, "on_each_pair's_order": {"agree": 3, "disagree": 0}, "mean_difference": 0.0233, "mean_absolute_difference_as_percent_of_the_mean_size": 1.6, "mean_absolute_difference_in_changes_between_members_as_percent_of_their_mean_size": 6.8}}}]}